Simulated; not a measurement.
{"material": "Fm-3m Cu(111) on P4₂/mnm ZnF₂(110)", "family": "metals on semiconductors and insulators", "design": {"substrate": "ZnF2", "film": "Cu", "fit": 1}, "method": "One abrupt interface between two stoichiometric slabs in vacuum, at 0 K, with the film strained to the substrate. Indices are on the axes of each space group's standard setting. Each crystal was relaxed beforehand in r²SCAN+rVV10 in VASP. The learned potential PET-MAD ranked its faces and endings, and with D3 chose the arrangement, and but for magnetic metals and some other magnets set the film's thinning and inner displacements and each slab's far face, which DFT holds as they are. r²SCAN+rVV10 in our DFT code (PAW, 480 eV, dipole correction) relaxed up to 6 Å on each side of the interface, and the same atoms of each slab alone, for up to three pairs of endings. The values are those of the pair with the highest work of separation less the cost of its two cuts, which is the potential's less what the bare slabs gain in DFT. Band edges are those of the unstrained bulk crystals in HSE06, plus any spin–orbit shift from r²SCAN in VASP, lined up by the atoms' potentials in each slab's middle, and followed to the interface along any field there.", "check_against_measurements": {"summary": "The barriers were compared with published measurements on 249 pairs, whatever face was measured and with a pair's two barriers related by its measured gap, and were 0.45 eV off for electrons and 0.53 for holes (root mean square), with the largest misses on wide gaps. Their differences between two substrates under one metal beat predicting none, though for electrons only narrowly without the gaps of over 5 eV, but those between two metals on one substrate didn't: they were 0.44 eV off against 0.38, though 70% of those measured at 0.2 eV or more had the right sign. The works were compared with those of 62 pairs, mostly from liquid drops on ceramics or glass and then raised by 28% (the median by which the solid metals' calculated surface energies exceed their liquids' measured surface tensions), and were 0.76 J/m² too high on average, most of all on nitrides, SiC and diamond, and their differences were worse than predicting none (1.04 against 0.54 J/m²). The dipole is unchecked. Where two metals' barriers were calculated to differ by 0.65 eV or more, the measured difference was typically a third of that, so a ranking of metals is the calculation's, and may not hold in real contacts. The 25 electron barriers that were calculated at 0.6 eV or less, with 1.5 eV or more for holes, were 0.5 eV too low on average. About a fifth of the library was added after this comparison: most of its magnets, ordered alloys and semimetals, every crystal of over 24 atoms, and those with Pr, Nd or a noble gas. Eleven electron barriers with those metals, seven of them Cr's, were then 0.77 eV off, or 0.43 without Cr on BN, which was 2.2 eV too low. Three more were stopped unfinished.", "properties": {"electron barrier": {"bar": "missed, with an error in a change of substrate of 0.63 eV, against a bar of 0.40 and 1.31 for predicting no change", "least_change_taken_as_resolved": "0.65 eV"}, "hole barrier": {"bar": "missed, with an error in a change of substrate of 0.80 eV, against a bar of 0.40 and 1.71 for predicting no change", "least_change_taken_as_resolved": "0.8 eV"}}, "failed": {"a barrier's change between two metals on one substrate": "an error of 0.44 eV, against a bar of 0.40 and 0.38 for predicting no change", "work of separation": "an error in a change of 1.04 J/m², against a bar of 0.45 and 0.54 for predicting no change"}}, "warnings": ["Nothing tests how far the two crystals would react in time, or whether this interface could be grown. Other faces, endings or oxygen contents can give very different values."], "caution": "Some of these results are doubtful; see the notes after them.", "substrate": {"formula": "ZnF2", "space_group": "P4_2/mnm", "lattice_lengths_A": [4.683, 4.683, 3.132], "face": "(110)", "cells_in_the_ending": 1, "outer_planes_before_relaxing": "F, Zn₂F₂ at 1.3 Å, F at 2.6 Å", "on_the_relaxed_bare_face": "each element's outermost atom lies at a depth of 0.0 Å for F and 1.1 Å for Zn", "hse06_gap_eV": 6.15, "r2scan_rvv10_gap_without_spin_orbit_coupling_eV": 4.2, "spin_orbit_coupling_included": true, "bare_ionisation_energy_eV": 10.36, "bare_electron_affinity_eV": 4.21}, "film": {"formula": "Cu", "space_group": "Fm-3m", "lattice_lengths_A": [3.569, 3.569, 3.569], "face": "(111)", "cells_in_the_ending": 1, "outer_planes_before_relaxing": "Cu, Cu at 2.1 Å", "note": "The lattice lengths are the unstrained crystal's, and the bare levels the strained film's.", "bare_work_function_eV": 4.88}, "fit": "11 cells of Cu(111) on 3 of ZnF₂(110), with [2-31] along [1-10], in 62.2 Å² and 174 atoms; the film is strained by +4.7% and −2.0% in the plane and −0.6% along its normal", "values": {"electron_barrier_eV": 1.61, "hole_barrier_eV": 4.54, "work_of_separation_J_per_m2": 0.76, "shortest_distance_across_A": 2.01, "interface_dipole_eV": -0.94}, "standard_errors": {}, "definitions": {"electron_barrier_eV": "The substrate's conduction edge less the Fermi level.", "hole_barrier_eV": "The Fermi level less the substrate's valence edge.", "work_of_separation_J_per_m2": "The energy to part the interface into two relaxed slabs, with the film still strained.", "shortest_distance_across_A": "The shortest distance between an atom of the substrate and one of the film.", "interface_dipole_eV": "How far joining raises the film's levels against the substrate's, from where a common vacuum level puts them."}, "search": ["the learned potential PET-MAD, with D3's dispersion, relaxed 32 placings, and has a work of separation of 0.96 J/m² for this one", "ZnF₂ ends, before relaxing and in one cell of its face, in F, Zn₂F₂ at 1.3 Å, F at 2.6 Å"], "other_endings": [], "bonding": "shortest distance across 2.01 Å (Cu–F, the film's atom first); contacts within 1.17 times their covalent radii and 0.7 Å of both atoms' shortest: Cu–F 4.8 per nm² at 2.01–2.18 Å, Cu–Zn 3.2 per nm² at 2.54–2.65 Å", "structure": {"cell_A": [[0.0, 6.623, 0.0], [-9.396, 0.0, 0.0], [0.0, 0.0, 44.8]], "symbols": "F Zn Zn F F F F Zn Zn F F F F Zn Zn F F F F Zn Zn F F F F Zn Zn F F F F Zn Zn F F F F Zn Zn F F F F Zn Zn F F F F Zn Zn F F F F Zn Zn F F F F Zn Zn F F F F Zn Zn F F F F Zn Zn F F F F Zn Zn F F F F Zn Zn F F F F Zn Zn F F F F Zn Zn F F F F Zn Zn F F F Cu Cu Cu Cu Cu Cu Cu Cu Cu Cu Cu Cu Cu Cu Cu Cu Cu Cu Cu Cu Cu Cu Cu Cu Cu Cu Cu Cu Cu Cu Cu Cu Cu Cu Cu Cu Cu Cu Cu Cu Cu Cu Cu Cu Cu Cu Cu Cu Cu Cu Cu Cu Cu Cu Cu Cu Cu Cu Cu Cu Cu Cu Cu Cu Cu Cu", "substrate_atoms": 108, "positions_from_the_learned_potential_A": [[-6.26, 6.62, 6.88], [-6.26, 3.31, 8.25], [-4.7, 0.0, 8.01], [-4.69, 2.09, 8.03], [-4.7, 4.54, 8.04], [-6.26, 0.01, 9.45], [-6.26, 3.31, 10.21], [-6.26, 6.62, 11.44], [-4.7, 3.31, 11.52], [-4.7, 5.31, 11.49], [-4.7, 1.31, 11.49], [-6.26, 3.31, 12.79], [-6.26, 0.0, 13.49], [-6.26, 3.31, 14.8], [-4.7, 0.0, 14.8], [-4.7, 2.01, 14.8], [-4.7, 4.62, 14.8], [-6.26, 0.0, 16.1], [-6.26, 3.31, 16.8], [-6.26, 0.0, 18.11], [-4.7, 3.31, 18.11], [-4.7, 5.32, 18.11], [-4.7, 1.31, 18.11], [-6.26, 3.31, 19.41], [-6.26, 0.0, 20.11], [-6.27, 3.31, 21.36], [-4.69, 6.62, 21.39], [-4.7, 2.0, 21.48], [-4.7, 4.62, 21.48], [-6.26, 6.62, 22.77], [-6.27, 3.32, 23.38], [-6.26, 0.01, 24.74], [-4.69, 3.32, 24.6], [-4.7, 5.36, 24.88], [-4.69, 1.28, 24.88], [-6.25, 3.3, 25.89], [-3.13, 6.62, 6.88], [-3.13, 3.31, 8.25], [-1.56, 0.0, 8.01], [-1.56, 2.09, 8.03], [-1.56, 4.54, 8.04], [-3.13, 0.01, 9.45], [-3.13, 3.31, 10.21], [-3.13, 6.62, 11.44], [-1.56, 3.31, 11.52], [-1.56, 5.31, 11.49], [-1.56, 1.31, 11.49], [-3.13, 3.31, 12.79], [-3.13, 0.0, 13.49], [-3.13, 3.31, 14.8], [-1.57, 0.0, 14.8], [-1.57, 2.01, 14.8], [-1.57, 4.62, 14.8], [-3.13, 0.0, 16.1], [-3.13, 3.31, 16.8], [-3.13, 0.0, 18.11], [-1.57, 3.31, 18.11], [-1.57, 5.32, 18.11], [-1.57, 1.31, 18.11], [-3.13, 3.31, 19.41], [-3.13, 0.0, 20.11], [-3.13, 3.31, 21.36], [-1.57, 6.62, 21.39], [-1.56, 2.0, 21.48], [-1.56, 4.62, 21.47], [-3.13, 6.62, 22.78], [-3.12, 3.31, 23.39], [-3.13, 0.0, 24.76], [-1.56, 3.31, 24.66], [-1.56, 5.35, 24.86], [-1.56, 1.28, 24.87], [-3.15, 3.33, 25.91], [-9.39, 6.62, 6.88], [-9.39, 3.31, 8.25], [-7.83, 0.0, 8.01], [-7.83, 2.09, 8.03], [-7.83, 4.54, 8.04], [-0.0, 0.01, 9.45], [-9.4, 3.31, 10.21], [-9.4, 6.62, 11.44], [-7.83, 3.31, 11.52], [-7.83, 5.31, 11.49], [-7.83, 1.31, 11.49], [0.0, 3.31, 12.79], [0.0, 0.0, 13.49], [0.0, 3.31, 14.8], [-7.83, 0.0, 14.8], [-7.83, 2.01, 14.8], [-7.83, 4.62, 14.8], [0.0, 0.0, 16.1], [0.0, 3.31, 16.8], [0.0, 0.0, 18.11], [-7.83, 3.31, 18.11], [-7.83, 5.32, 18.11], [-7.83, 1.31, 18.11], [0.0, 3.31, 19.41], [0.0, 0.0, 20.11], [-0.0, 3.31, 21.37], [-7.83, 0.0, 21.39], [-7.83, 2.0, 21.48], [-7.84, 4.62, 21.47], [-9.4, 0.0, 22.77], [-0.0, 3.32, 23.41], [-9.39, 0.0, 24.74], [-7.83, 3.32, 24.64], [-7.83, 5.35, 24.89], [-7.83, 1.28, 24.85], [-9.38, 3.31, 25.98], [-8.3, 1.53, 37.92], [-7.18, 2.46, 35.92], [-6.91, 0.98, 33.9], [-8.34, 1.31, 31.88], [-7.22, 2.23, 29.84], [-6.94, 0.72, 27.83], [-0.61, 3.34, 37.92], [-8.89, 4.27, 35.92], [-8.62, 2.79, 33.9], [-0.66, 3.12, 31.89], [-8.91, 4.03, 29.87], [-8.68, 2.52, 27.87], [-9.16, 5.75, 37.92], [-8.03, 0.05, 35.92], [-7.76, 5.2, 33.9], [-9.2, 5.52, 31.88], [-8.07, 6.45, 29.87], [-7.78, 5.02, 27.88], [-3.18, 2.74, 37.92], [-2.05, 3.67, 35.92], [-1.78, 2.19, 33.9], [-3.22, 2.51, 31.88], [-2.08, 3.43, 29.86], [-1.84, 1.88, 27.91], [-2.32, 5.15, 37.92], [-1.2, 6.07, 35.92], [-0.93, 4.59, 33.9], [-2.37, 4.92, 31.88], [-1.24, 5.84, 29.86], [-0.93, 4.4, 27.88], [-1.47, 0.93, 37.92], [-0.34, 1.86, 35.92], [-0.08, 0.38, 33.9], [-1.51, 0.7, 31.88], [-0.38, 1.62, 29.87], [-0.11, 0.14, 27.83], [-5.74, 2.13, 37.92], [-4.62, 3.06, 35.92], [-4.35, 1.58, 33.9], [-5.78, 1.91, 31.87], [-4.65, 2.83, 29.84], [-4.39, 1.29, 27.86], [-4.88, 4.54, 37.92], [-3.76, 5.47, 35.92], [-3.49, 3.99, 33.9], [-4.93, 4.31, 31.88], [-3.8, 5.22, 29.85], [-3.49, 3.77, 27.86], [-4.03, 0.33, 37.92], [-2.91, 1.26, 35.92], [-2.64, 6.4, 33.9], [-4.08, 0.09, 31.88], [-2.96, 1.02, 29.88], [-2.66, 6.18, 27.83], [-7.45, 3.94, 37.92], [-6.32, 4.87, 35.92], [-6.06, 3.39, 33.9], [-7.49, 3.72, 31.89], [-6.35, 4.63, 29.86], [-6.09, 3.15, 27.87], [-6.59, 6.35, 37.92], [-5.47, 0.66, 35.92], [-5.2, 5.8, 33.9], [-6.63, 6.12, 31.88], [-5.51, 0.42, 29.87], [-5.22, 5.59, 27.84]], "relaxed_positions_A": [[-6.26, 6.62, 6.88], [-6.26, 3.31, 8.25], [-4.7, 0.0, 8.01], [-4.69, 2.09, 8.03], [-4.7, 4.54, 8.04], [-6.26, 0.01, 9.45], [-6.26, 3.31, 10.21], [-6.26, 6.62, 11.44], [-4.7, 3.31, 11.52], [-4.7, 5.31, 11.49], [-4.7, 1.31, 11.49], [-6.26, 3.31, 12.79], [-6.26, 0.0, 13.49], [-6.26, 3.31, 14.8], [-4.7, 0.0, 14.8], [-4.7, 2.01, 14.8], [-4.7, 4.62, 14.8], [-6.26, 0.0, 16.1], [-6.26, 3.31, 16.8], [-6.26, 0.0, 18.11], [-4.7, 3.31, 18.11], [-4.7, 5.32, 18.11], [-4.7, 1.31, 18.11], [-6.26, 3.31, 19.41], [-6.26, 0.0, 20.11], [-6.26, 3.31, 21.39], [-4.73, 6.62, 21.48], [-4.69, 2.01, 21.42], [-4.68, 4.61, 21.42], [-6.26, 6.62, 22.75], [-6.27, 3.29, 23.37], [-6.24, -0.05, 25.58], [-4.7, 3.29, 24.62], [-4.69, 5.33, 24.84], [-4.68, 1.26, 24.89], [-6.25, 3.29, 25.9], [-3.13, 6.62, 6.88], [-3.13, 3.31, 8.25], [-1.56, 0.0, 8.01], [-1.56, 2.09, 8.03], [-1.56, 4.54, 8.04], [-3.13, 0.01, 9.45], [-3.13, 3.31, 10.21], [-3.13, 6.62, 11.44], [-1.56, 3.31, 11.52], [-1.56, 5.31, 11.49], [-1.56, 1.31, 11.49], [-3.13, 3.31, 12.79], [-3.13, 0.0, 13.49], [-3.13, 3.31, 14.8], [-1.57, 0.0, 14.8], [-1.57, 2.01, 14.8], [-1.57, 4.62, 14.8], [-3.13, 0.0, 16.1], [-3.13, 3.31, 16.8], [-3.13, 0.0, 18.11], [-1.57, 3.31, 18.11], [-1.57, 5.32, 18.11], [-1.57, 1.31, 18.11], [-3.13, 3.31, 19.41], [-3.13, 0.0, 20.11], [-3.13, 3.31, 21.39], [-1.56, 6.62, 21.39], [-1.56, 2.0, 21.43], [-1.56, 4.61, 21.43], [-3.11, 6.62, 22.75], [-3.11, 3.29, 23.39], [-3.15, -0.02, 24.74], [-1.56, 3.3, 24.68], [-1.55, 5.34, 24.83], [-1.55, 1.26, 24.84], [-3.15, 3.32, 25.92], [-9.39, 6.62, 6.88], [-9.39, 3.31, 8.25], [-7.83, 0.0, 8.01], [-7.83, 2.09, 8.03], [-7.83, 4.54, 8.04], [-0.0, 0.01, 9.45], [-9.4, 3.31, 10.21], [-9.4, 6.62, 11.44], [-7.83, 3.31, 11.52], [-7.83, 5.31, 11.49], [-7.83, 1.31, 11.49], [0.0, 3.31, 12.79], [0.0, 0.0, 13.49], [0.0, 3.31, 14.8], [-7.83, 0.0, 14.8], [-7.83, 2.01, 14.8], [-7.83, 4.62, 14.8], [0.0, 0.0, 16.1], [0.0, 3.31, 16.8], [0.0, 0.0, 18.11], [-7.83, 3.31, 18.11], [-7.83, 5.32, 18.11], [-7.83, 1.31, 18.11], [0.0, 3.31, 19.41], [0.0, 0.0, 20.11], [0.0, 3.31, 21.39], [-7.79, -0.0, 21.48], [-7.84, 2.01, 21.42], [-7.84, 4.61, 21.42], [-9.41, -0.01, 22.75], [-0.0, 3.3, 23.41], [-9.35, -0.01, 24.74], [-7.82, 3.28, 24.66], [-7.83, 5.31, 24.89], [-7.82, 1.25, 24.88], [-9.39, 3.3, 25.98], [-8.32, 1.55, 37.97], [-7.2, 2.48, 35.97], [-6.93, 1.0, 33.95], [-8.35, 1.33, 31.92], [-7.22, 2.24, 29.88], [-6.96, 0.74, 27.89], [-0.63, 3.36, 37.97], [-8.9, 4.29, 35.97], [-8.64, 2.81, 33.95], [-0.66, 3.13, 31.92], [-8.91, 4.06, 29.88], [-8.69, 2.54, 27.9], [-9.17, 5.77, 37.97], [-8.05, 0.07, 35.97], [-7.78, 5.22, 33.95], [-9.21, 5.53, 31.92], [-8.08, 6.46, 29.92], [-7.78, 5.04, 27.88], [-3.19, 2.76, 37.97], [-2.07, 3.69, 35.97], [-1.8, 2.21, 33.95], [-3.23, 2.53, 31.92], [-2.08, 3.45, 29.88], [-1.85, 1.9, 27.93], [-2.34, 5.16, 37.97], [-1.22, 6.09, 35.97], [-0.95, 4.61, 33.95], [-2.38, 4.93, 31.91], [-1.25, 5.85, 29.9], [-0.95, 4.42, 27.9], [-1.49, 0.95, 37.97], [-0.36, 1.88, 35.97], [-0.09, 0.4, 33.95], [-1.52, 0.72, 31.91], [-0.38, 1.65, 29.9], [-0.12, 0.15, 27.88], [-5.76, 2.15, 37.97], [-4.63, 3.08, 35.97], [-4.36, 1.6, 33.95], [-5.79, 1.93, 31.92], [-4.66, 2.84, 29.87], [-4.41, 1.31, 27.87], [-4.9, 4.56, 37.97], [-3.78, 5.49, 35.97], [-3.51, 4.01, 33.95], [-4.94, 4.33, 31.92], [-3.82, 5.24, 29.87], [-3.51, 3.79, 27.89], [-4.05, 0.35, 37.97], [-2.92, 1.28, 35.97], [-2.66, 6.42, 33.95], [-4.08, 0.11, 31.92], [-2.97, 1.03, 29.9], [-2.67, 6.19, 27.87], [-7.46, 3.96, 37.97], [-6.34, 4.89, 35.97], [-6.07, 3.41, 33.95], [-7.5, 3.73, 31.92], [-6.36, 4.65, 29.89], [-6.11, 3.17, 27.91], [-6.61, 6.37, 37.97], [-5.49, 0.68, 35.97], [-5.22, 5.82, 33.95], [-6.65, 6.13, 31.92], [-5.52, 0.44, 29.92], [-5.24, 5.62, 27.85]], "largest_force_eV_per_A": 0.068}, "notes_on_the_results": {"known_limit": "Against measurements of liquid metals on crystals with a gap, this method's works of separation did worse than predicting no change. They are those of ideal, clean faces, and can be many times the measured ones, above all on diamond, SiC and nitrides. "}, "run_times": ["structure search with the learned potential PET-MAD and D3 (174 atoms): 325 s on 16 vCPUs (Intel Xeon).", "r²SCAN+rVV10 potentials and edges of a bulk crystal in our DFT code (6 atoms): 5 s on 16 vCPUs (AMD EPYC).", "HSE06 band edges of a bulk crystal in our DFT code (6 atoms): 7 s on 16 vCPUs (AMD EPYC).", "r²SCAN+rVV10 relaxation of a slab in our DFT code, 3 runs (66 to 174 atoms): 41 to 1,167 s each on 16 vCPUs (AMD EPYC, Intel Xeon).", "r²SCAN+rVV10 single point of a slab in our DFT code (174 atoms): 283 s on 60 vCPUs (AMD EPYC).", "r²SCAN+rVV10 single point of a slab in our DFT code, 2 runs (66 to 108 atoms): 114 to 119 s each on 16 vCPUs (AMD EPYC)."]}